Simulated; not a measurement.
{"material": "F-43m GaSb(111)A on R-3 MgTiO₃(0001)", "family": "junctions of semiconductors and insulators", "design": {"substrate": "MgTiO3", "film": "GaSb", "fit": 1}, "method": "One abrupt interface between two stoichiometric slabs in vacuum, at 0 K, with the film strained to the substrate. Indices are on the axes of each space group's standard setting. Each crystal was relaxed beforehand in r²SCAN+rVV10 in VASP. The learned potential PET-MAD ranked its faces and endings, and with D3 chose the arrangement, and but for magnetic metals and some other magnets set the film's thinning and inner displacements and each slab's far face, which DFT holds as they are. r²SCAN+rVV10 in our DFT code (PAW, 480 eV, dipole correction) relaxed up to 6 Å on each side of the interface, and the same atoms of each slab alone, for up to three pairs of endings. The values are those of the pair with the highest work of separation less the cost of its two cuts, which is the potential's less what the bare slabs gain in DFT. Band edges are those of the unstrained bulk crystals in HSE06, plus any spin–orbit shift from r²SCAN in VASP, lined up by the atoms' potentials in each slab's middle, and followed to the interface along any field there.", "check_against_measurements": {"summary": "The valence offsets were compared with published measurements on 103 pairs, whatever face was measured, and the conduction offsets on 40, many of them derived from measured gaps. They were 0.91 and 0.93 eV off (root mean square). Half of the valence offsets were within 0.38 eV, but 19 missed by over 1 eV, and the worst by 3.9 eV. Sorted afterwards, those with a face that is said to be made neutral by a partly filled plane, or with a warning of a field, did no better than predicting no change, and those with a gap of over 6 eV were about 1.2 eV off. The work and the dipole are unchecked. About a fifth of the library was added after this comparison: most of its magnets, ordered alloys and semimetals, every crystal of over 24 atoms, and those with Pr, Nd or a noble gas.", "properties": {"valence offset": {"bar": "missed, with a mean error in a change of 0.92 eV, against a bar of 0.35 and 1.76 for predicting no change", "least_change_taken_as_resolved": "0.95 eV"}, "conduction offset": {"bar": "missed, with a mean error in a change of 0.70 eV, against a bar of 0.35 and 1.42 for predicting no change", "least_change_taken_as_resolved": "0.95 eV"}}}, "known_limit": "Our DFT code often warns that a k-mesh, which is shifted off Γ, lacks the crystal's symmetry. For 107 bulk crystals with that warning, the HSE06 gaps were within 0.1 eV of VASP's. Its effect on the slabs is untested.", "warnings": ["Nothing tests how far the two crystals would react in time, or whether this interface could be grown. Other faces, endings or oxygen contents can give very different values."], "caution": "Some of these results are doubtful; see the notes after them.", "substrate": {"formula": "MgTiO3", "space_group": "R-3", "lattice_lengths_A": [5.045, 5.045, 13.805], "face": "(0001)", "cells_in_the_ending": 1, "outer_planes_before_relaxing": "Mg, O₃ at 0.9 Å, Ti at 1.7 Å, Ti at 2.3 Å", "on_the_relaxed_bare_face": "each element's outermost atom lies at a depth of 0.0 Å for Mg, 0.4 Å for O and 1.2 Å for Ti", "hse06_gap_eV": 5.27, "r2scan_rvv10_gap_without_spin_orbit_coupling_eV": 4.02, "spin_orbit_coupling_included": false, "bare_ionisation_energy_eV": 7.34, "bare_electron_affinity_eV": 2.08}, "film": {"formula": "GaSb", "space_group": "F-43m", "lattice_lengths_A": [6.11, 6.11, 6.11], "face": "(111)A", "cells_in_the_ending": 4, "outer_planes_before_relaxing": "Ga₃, Sb₄ at 0.9 Å", "on_the_relaxed_bare_face": "each element's outermost atom lies at a depth of 0.0 Å for Ga and 0.0 Å for Sb", "note": "The lattice lengths are the unstrained crystal's, and the bare levels the strained film's.", "hse06_gap_eV": 0.61, "r2scan_rvv10_gap_without_spin_orbit_coupling_eV": 0.49, "spin_orbit_coupling_included": true, "bare_ionisation_energy_eV": 4.19, "bare_electron_affinity_eV": 3.57}, "fit": "4 cells of GaSb(111)A on 3 of MgTiO₃(0001), with [01-1] along [10-10], in 66.1 Å² and 176 atoms; the film is strained by +1.1% and +1.1% in the plane and −0.4% along its normal", "values": {"valence_offset_eV": 4.51, "conduction_offset_eV": -0.14, "work_of_separation_J_per_m2": 0.84, "shortest_distance_across_A": 2.08, "interface_dipole_eV": 1.35, "alignment": "between types I and II, as the two conduction edges are nearly level"}, "standard_errors": {}, "definitions": {"valence_offset_eV": "The film's valence edge less the substrate's.", "conduction_offset_eV": "The film's conduction edge less the substrate's.", "work_of_separation_J_per_m2": "The energy to part the interface into two relaxed slabs, with the film still strained.", "shortest_distance_across_A": "The shortest distance between an atom of the substrate and one of the film.", "interface_dipole_eV": "How far joining raises the film's levels against the substrate's, from where a common vacuum level puts them."}, "search": ["the learned potential PET-MAD, with D3's dispersion, relaxed 32 placings of 2 pairs of endings, and has a work of separation of 0.88 J/m² for this one", "MgTiO₃ ends, before relaxing and in one cell of its face, in Mg, O₃ at 0.9 Å, Ti at 1.7 Å, Ti at 2.3 Å", "GaSb(111)A is made neutral by a partly filled outer plane, and ends, before relaxing and in 4 cells of its face, in Ga₃, Sb₄ at 0.9 Å"], "other_endings": ["in the same DFT with GaSb ending in Sb, Ga₄ at 2.6 Å, which ranks 0.64 J/m² behind: valence offset +3.53 eV, conduction offset −1.12 eV, dipole +0.84 eV and work of separation 0.38 J/m², with a bare ionisation energy of 4.65 eV for GaSb and Sb–O nearest across (its joined cell's furthest atom, of Sb, moved 2.53 Å; less sure, for a field in a slab, a rearranged joined cell and a rearranged bare slab)"], "bonding": "shortest distance across 2.08 Å (Ga–O, the film's atom first); contacts within 1.17 times their covalent radii and 0.7 Å of both atoms' shortest: Ga–O 4.5 per nm² at 2.08–2.09 Å, Sb–Mg 4.5 per nm² at 2.96–2.99 Å", "structure": {"cell_A": [[0.0, 8.738, 0.0], [-7.567, -4.369, 0.0], [0.0, 0.0, 56.0]], "symbols": "Mg O O O Ti Ti O O O Mg Mg O O O Ti Ti O O O Mg Mg O O O Ti Ti O O O Mg Mg O O O Ti Ti O O O Mg Mg O O O Ti Ti O O O Mg Mg O O O Ti Ti O O O Mg Mg O O O Ti Ti O O O Mg Mg O O O Ti Ti O O O Mg Mg O O O Ti Ti O O O Mg Mg O O O Ti Ti O O O Mg Mg O O O Ti Ti O O O Mg Mg O O O Ti Ti O O O Mg Ga Sb Sb Sb Sb Ga Ga Ga Ga Sb Sb Sb Sb Ga Ga Ga Ga Sb Sb Sb Sb Ga Ga Ga Ga Sb Sb Sb Sb Ga Ga Ga Ga Sb Sb Sb Sb Ga Ga Ga Ga Sb Sb Sb Sb Ga Ga Ga Ga Sb Sb Sb Sb Ga Ga Ga", "substrate_atoms": 120, "positions_from_the_learned_potential_A": [[-5.05, -0.0, 7.18], [-3.41, 2.73, 7.51], [-0.98, 1.59, 7.51], [-3.18, 0.05, 7.51], [-5.05, 2.91, 8.34], [-2.53, 1.46, 8.84], [-4.2, 1.59, 9.71], [-6.61, 2.84, 9.71], [-4.32, 4.31, 9.71], [-2.52, 4.37, 10.66], [-5.04, 2.91, 11.2], [-0.84, 1.29, 12.13], [-3.51, 0.08, 12.13], [-3.22, 2.99, 12.13], [-2.52, 1.46, 12.93], [-2.52, 4.37, 13.54], [-1.68, 0.17, 14.34], [-4.06, 1.37, 14.34], [-1.83, 2.83, 14.34], [-5.04, 2.91, 15.24], [-2.52, 1.46, 15.83], [-5.89, 4.2, 16.73], [-3.51, 3.0, 16.73], [-5.74, 1.54, 16.73], [-5.04, 0.0, 17.53], [-5.04, 2.91, 18.14], [-6.73, 3.08, 18.95], [-4.06, 4.28, 18.95], [-4.35, 1.37, 18.95], [-2.5, 1.45, 19.81], [-5.04, -0.0, 20.4], [-3.3, 2.92, 21.53], [-0.99, 1.59, 21.32], [-3.21, 0.08, 21.3], [-5.13, 2.9, 22.24], [-2.59, 1.44, 22.7], [-4.22, 1.54, 23.47], [-6.64, 2.87, 23.43], [-4.43, 4.37, 23.73], [-2.52, 4.37, 23.09], [-0.0, -0.0, 7.18], [-5.94, -1.64, 7.51], [-3.5, 5.96, 7.51], [-5.71, 4.42, 7.51], [-0.0, 2.91, 8.34], [-5.05, -2.91, 8.84], [-6.72, -2.78, 9.71], [-1.57, 2.84, 9.71], [-6.85, -0.06, 9.71], [-5.05, 0.0, 10.66], [-0.0, 2.91, 11.2], [-3.36, 5.66, 12.13], [-6.03, 4.45, 12.13], [-5.74, -1.37, 12.13], [-5.04, 5.82, 12.93], [-5.04, -0.0, 13.54], [-4.2, 4.53, 14.34], [-6.58, -3.0, 14.34], [-4.35, -1.54, 14.34], [-0.0, 2.91, 15.24], [-5.04, 5.82, 15.83], [-0.84, 4.2, 16.73], [-6.03, -1.37, 16.73], [-0.7, 1.54, 16.73], [-7.57, 4.37, 17.53], [-0.0, 2.91, 18.14], [-1.68, 3.08, 18.95], [-6.58, -0.08, 18.95], [-6.87, -2.99, 18.95], [-5.07, 5.81, 19.81], [-0.0, 0.0, 20.44], [-5.89, -1.63, 21.3], [-3.38, 5.76, 21.54], [-5.69, 4.43, 21.32], [-7.51, -1.52, 22.24], [-5.03, -2.85, 22.7], [-6.73, -2.82, 23.43], [-1.57, 2.71, 23.73], [-6.79, -0.06, 23.47], [-5.04, -0.0, 24.44], [-2.53, 4.37, 7.18], [-0.89, 7.1, 7.51], [-6.02, 1.59, 7.51], [-0.66, 4.42, 7.51], [-2.53, -1.46, 8.34], [-0.0, 5.82, 8.84], [-1.67, 5.96, 9.71], [-4.09, -1.53, 9.71], [-1.8, -0.06, 9.71], [-0.0, 0.0, 10.66], [-2.52, -1.46, 11.2], [-5.89, 1.29, 12.13], [-0.98, 4.45, 12.13], [-0.7, 7.36, 12.13], [-7.57, 1.46, 12.93], [-0.0, 8.74, 13.54], [-6.73, 0.17, 14.34], [-1.54, 5.74, 14.34], [-6.87, 2.83, 14.34], [-2.52, 7.28, 15.24], [-7.57, 1.46, 15.83], [-3.36, -0.17, 16.73], [-0.98, 7.37, 16.73], [-3.22, 5.91, 16.73], [-2.52, 4.37, 17.53], [-2.52, 7.28, 18.14], [-4.2, -1.29, 18.95], [-1.54, -0.08, 18.95], [-1.83, 5.74, 18.95], [-0.0, 5.85, 19.81], [-2.52, 4.37, 20.32], [-0.88, 7.08, 21.32], [-6.03, 1.54, 21.3], [-0.88, 4.41, 21.54], [-2.49, -1.38, 22.24], [-7.52, 1.41, 22.7], [-1.56, 6.02, 23.73], [-4.11, -1.48, 23.47], [-1.76, -0.05, 23.43], [-7.57, 4.37, 24.3], [-1.25, 2.18, 48.82], [-6.37, -2.19, 47.44], [-2.47, 4.3, 47.44], [-2.47, 0.07, 47.43], [-6.29, 2.18, 47.9], [-5.11, 0.13, 46.75], [-1.09, 6.55, 46.75], [-1.24, 2.2, 46.22], [-5.11, 4.23, 46.75], [-5.03, -0.0, 44.02], [-1.25, 6.55, 44.02], [-1.25, 2.19, 43.71], [-5.03, 4.37, 44.02], [-3.77, 2.19, 43.09], [-7.55, 4.37, 43.09], [-7.55, 0.0, 43.09], [-3.77, 6.55, 43.09], [-3.77, 2.19, 40.44], [-7.55, 4.37, 40.44], [-7.55, 0.0, 40.44], [-3.77, 6.55, 40.44], [-2.51, 4.37, 39.58], [-6.29, -2.18, 39.58], [-6.29, 2.19, 39.58], [-2.51, 0.0, 39.58], [-2.51, 4.37, 36.93], [-6.29, -2.18, 36.93], [-6.29, 2.19, 36.93], [-2.51, 0.0, 36.93], [-1.25, 6.55, 36.07], [-5.03, 0.0, 36.07], [-5.03, 4.37, 36.07], [-1.25, 2.19, 36.07], [-1.25, 6.55, 33.42], [-5.03, 0.0, 33.42], [-5.03, 4.37, 33.42], [-1.25, 2.19, 33.42], [-7.55, 4.37, 32.55], [-3.77, 2.19, 32.55], [-3.77, 6.55, 32.55], [-7.55, 0.0, 32.55], [-7.56, 4.37, 29.9], [-3.8, 2.15, 29.92], [-3.8, -2.14, 29.92], [-7.52, -0.0, 29.92], [-6.31, -2.21, 28.96], [-2.52, 4.37, 29.27], [-2.49, 0.01, 28.96], [-6.32, 2.2, 28.96], [-6.2, -2.06, 26.33], [-2.52, 4.37, 26.68], [-2.67, 0.03, 26.33], [-6.24, 2.03, 26.33], [-1.34, 6.5, 25.71], [-1.26, 2.28, 25.71], [-4.96, 4.32, 25.7]], "relaxed_positions_A": [[-5.05, -0.0, 7.18], [-3.41, 2.73, 7.51], [-0.98, 1.59, 7.51], [-3.18, 0.05, 7.51], [-5.05, 2.91, 8.34], [-2.53, 1.46, 8.84], [-4.2, 1.59, 9.71], [-6.61, 2.84, 9.71], [-4.32, 4.31, 9.71], [-2.52, 4.37, 10.66], [-5.04, 2.91, 11.2], [-0.84, 1.29, 12.13], [-3.51, 0.08, 12.13], [-3.22, 2.99, 12.13], [-2.52, 1.46, 12.93], [-2.52, 4.37, 13.54], [-1.68, 0.17, 14.34], [-4.06, 1.37, 14.34], [-1.83, 2.83, 14.34], [-5.04, 2.91, 15.24], [-2.52, 1.46, 15.83], [-5.89, 4.2, 16.73], [-3.51, 3.0, 16.73], [-5.74, 1.54, 16.73], [-5.04, 0.0, 17.53], [-5.04, 2.91, 18.14], [-6.73, 3.08, 18.95], [-4.06, 4.28, 18.95], [-4.35, 1.37, 18.95], [-2.49, 1.45, 19.85], [-5.04, 0.0, 20.45], [-3.3, 2.92, 21.53], [-0.99, 1.6, 21.31], [-3.21, 0.09, 21.31], [-5.13, 2.91, 22.26], [-2.59, 1.44, 22.72], [-4.23, 1.55, 23.47], [-6.66, 2.88, 23.43], [-4.43, 4.36, 23.72], [-2.52, 4.37, 23.14], [-0.0, -0.0, 7.18], [-5.94, -1.64, 7.51], [-3.5, 5.96, 7.51], [-5.71, 4.42, 7.51], [-0.0, 2.91, 8.34], [-5.05, -2.91, 8.84], [-6.72, -2.78, 9.71], [-1.57, 2.84, 9.71], [-6.85, -0.06, 9.71], [-5.05, 0.0, 10.66], [-0.0, 2.91, 11.2], [-3.36, 5.66, 12.13], [-6.03, 4.45, 12.13], [-5.74, -1.37, 12.13], [-5.04, 5.82, 12.93], [-5.04, 0.0, 13.54], [-4.2, 4.53, 14.34], [-6.58, -3.0, 14.34], [-4.35, -1.54, 14.34], [0.0, 2.91, 15.24], [-5.04, 5.82, 15.83], [-0.84, 4.2, 16.73], [-6.03, -1.37, 16.73], [-0.7, 1.54, 16.73], [-7.57, 4.37, 17.53], [0.0, 2.91, 18.14], [-1.68, 3.08, 18.95], [-6.58, -0.08, 18.95], [-6.87, -2.99, 18.95], [-5.06, 5.8, 19.85], [0.0, 0.0, 20.49], [-5.89, -1.63, 21.31], [-3.39, 5.77, 21.53], [-5.69, 4.43, 21.31], [-7.51, -1.53, 22.26], [-5.02, -2.85, 22.73], [-6.74, -2.84, 23.43], [-1.55, 2.72, 23.72], [-6.78, -0.07, 23.47], [-5.04, 0.01, 24.51], [-2.53, 4.37, 7.18], [-0.89, 7.1, 7.51], [-6.02, 1.59, 7.51], [-0.66, 4.42, 7.51], [-2.53, -1.46, 8.34], [-0.0, 5.82, 8.84], [-1.67, 5.96, 9.71], [-4.09, -1.53, 9.71], [-1.8, -0.06, 9.71], [-0.0, 0.0, 10.66], [-2.52, -1.46, 11.2], [-5.89, 1.29, 12.13], [-0.98, 4.45, 12.13], [-0.7, 7.36, 12.13], [-7.57, 1.46, 12.93], [0.0, 8.74, 13.54], [-6.73, 0.17, 14.34], [-1.54, 5.74, 14.34], [-6.87, 2.83, 14.34], [-2.52, 7.28, 15.24], [-7.57, 1.46, 15.83], [-3.36, -0.17, 16.73], [-0.98, 7.37, 16.73], [-3.22, 5.91, 16.73], [-2.52, 4.37, 17.53], [-2.52, 7.28, 18.14], [-4.2, -1.29, 18.95], [-1.54, -0.08, 18.95], [-1.83, 5.74, 18.95], [-0.01, 5.85, 19.85], [-2.52, 4.37, 20.35], [-0.89, 7.08, 21.31], [-6.03, 1.55, 21.31], [-0.87, 4.42, 21.53], [-2.49, -1.37, 22.26], [-7.52, 1.4, 22.72], [-1.57, 6.03, 23.72], [-4.11, -1.47, 23.47], [-1.74, -0.05, 23.43], [-7.57, 4.37, 24.35], [-1.27, 2.15, 48.84], [-6.39, -2.22, 47.47], [-2.5, 4.28, 47.46], [-2.49, 0.04, 47.46], [-6.32, 2.15, 47.92], [-5.13, 0.1, 46.77], [-1.12, 6.53, 46.77], [-1.27, 2.17, 46.25], [-5.13, 4.2, 46.77], [-5.05, -0.03, 44.05], [-1.27, 6.53, 44.04], [-1.27, 2.16, 43.74], [-5.05, 4.34, 44.04], [-3.79, 2.16, 43.11], [-7.58, 4.34, 43.11], [-7.58, -0.02, 43.11], [-3.79, 6.53, 43.11], [-3.79, 2.16, 40.46], [-7.58, 4.34, 40.46], [-7.58, -0.03, 40.46], [-3.79, 6.53, 40.46], [-2.53, 4.34, 39.6], [-6.31, -2.21, 39.6], [-6.31, 2.16, 39.6], [-2.53, -0.02, 39.6], [-2.53, 4.34, 36.95], [-6.31, -2.21, 36.95], [-6.31, 2.16, 36.95], [-2.53, -0.03, 36.95], [-1.27, 6.53, 36.09], [-5.05, -0.02, 36.09], [-5.05, 4.34, 36.09], [-1.27, 2.16, 36.09], [-1.27, 6.53, 33.44], [-5.05, -0.03, 33.44], [-5.05, 4.34, 33.44], [-1.27, 2.16, 33.44], [-7.58, 4.34, 32.58], [-3.79, 2.16, 32.58], [-3.79, 6.53, 32.58], [-7.58, -0.02, 32.58], [-7.56, 4.37, 29.92], [-3.82, 2.13, 29.93], [-3.79, -2.15, 29.93], [-7.52, -0.01, 29.93], [-6.3, -2.21, 28.99], [-2.52, 4.35, 29.3], [-2.48, -0.0, 28.99], [-6.34, 2.2, 28.99], [-6.16, -2.03, 26.34], [-2.53, 4.34, 26.66], [-2.67, 0.03, 26.33], [-6.28, 2.02, 26.34], [-1.36, 6.5, 25.73], [-1.22, 2.27, 25.73], [-4.99, 4.31, 25.73]], "largest_force_eV_per_A": 0.02}, "notes_on_the_results": {"warnings": ["GaSb's bare levels, and so the dipole, are those of its partly filled plane, and may be far from a real surface's. So may the line-up, where the crystals hardly bond.", "The joined cell has rearranged, moving an atom of Mg in MgTiO₃ by 1.3 Å, and another search could end elsewhere.", "Alone, the slab of MgTiO₃ has rearranged, moving an atom of Mg by 1.3 Å, much as in the joined cell. Its bare levels are that slab's, and the work is measured against it."]}, "run_times": ["structure search with the learned potential PET-MAD and D3 (176 atoms): 393 s on 16 vCPUs (AMD EPYC).", "r²SCAN+rVV10 potentials and edges of a bulk crystal in our DFT code, 2 runs (2 to 10 atoms): 4 to 5 s each on 16 vCPUs (AMD EPYC).", "HSE06 band edges of a bulk crystal in our DFT code, 2 runs (2 to 10 atoms): 7 to 8 s each on 16 vCPUs (AMD EPYC).", "r²SCAN+rVV10 relaxation of a slab in our DFT code, 5 runs (56 to 176 atoms): 44 to 544 s each on 16 vCPUs (AMD EPYC, Intel Xeon).", "r²SCAN+rVV10 single point of a slab in our DFT code, 5 runs (56 to 176 atoms): 66 to 804 s each on 16 vCPUs (AMD EPYC, Intel Xeon)."]}